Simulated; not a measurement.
{"formula": "AgUO2(AsO4)", "space_group": "P-1", "property": "Bader charges", "method": {"name": "r²SCAN, with Bader's analysis of the density", "program": "our DFT code", "known_error": "In our tests on over 100 crystals, our DFT code's and VASP's mean charges of an element differed by 0.01 e in the median, and by about 0.3 e at most, in perchlorates, where our DFT code's match a calculation with all the electrons."}, "notes": ["Sites are numbered by element in the order of the structure's list, and are given only where an element's atoms differ by 0.05 e or more.", "A Bader charge is not an oxidation state: in a salt it's usually smaller, and in an alloy it also counts how the atoms share the space.", "Our own script averages the atoms' charges, and gives any maximum of the density on a bond between two like atoms of a non-metal or metalloid to those atoms.", "The values leave out spin–orbit coupling.", "The remaining notes are on the crystal's structure and ground state.", "Where empty 5f levels set the gap, that in r²SCAN can be far narrower than a hybrid functional's, and we haven't tested it against measurement.", "With spin–orbit coupling a gap in r²SCAN is usually too narrow, so it needn't be nearer the real one than the gap without."], "values": {"mean_charges_e": {"Ag": 0.77, "U": 3.09, "As": 2.87, "O": -1.12}, "charges_of_unlike_sites_e": {"O1": -0.95, "O2": -0.94, "O3": -1.21, "O4": -1.21, "O5": -1.21, "O6": -1.21}, "mean_basin_volumes_Å3": {"Ag": 20.5, "U": 15.0, "As": 7.9, "O": 16.6}}, "structure": {"cell": {"a": 5.493, "b": 5.846, "c": 9.547, "alpha": 92.22, "beta": 80.5, "gamma": 77.06}, "sites": [["Ag", "2i", 0.1041, 0.5292, 0.2095], ["U", "1a", 0, 0, 0], ["U", "1h", 0.5, 0.5, 0.5], ["As", "2i", 0.4308, 0.9851, 0.2677], ["O", "2i", 0.184, 0.6975, -0.0135], ["O", "2i", 0.1957, 0.569, 0.6173], ["O", "2i", 0.2438, 0.102, 0.1515], ["O", "2i", 0.2639, 0.0982, 0.8156], ["O", "2i", 0.3388, 0.749, 0.335], ["O", "2i", 0.3895, 0.1972, 0.3988]], "relaxed_in": "r²SCAN", "starting_structure": "a guess, made by putting other elements into another crystal's structure, and relaxing or resizing it with learned potentials"}, "ground_state": {"method": "r²SCAN", "program": "our DFT code", "energy_above_hull_meV_per_atom": 0, "magnetic_order": "none"}, "notes_on_the_results": {"notes": ["The basins leave out 2% of the cell, where the density is under 0.001 electrons per bohr³."]}, "run_times": {"this_property": ["Our DFT code, r²SCAN single point with Bader charges (18 atoms, 140 k-points): 25 s on 16 vCPUs (Intel Xeon)."]}}